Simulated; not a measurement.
{"formula": "NiRhSi", "space_group": "Pnma", "property": "orbital make-up of the electronic states", "method": {"name": "r²SCAN, with Löwdin's projections of the states", "program": "our DFT code", "known_error": "In our tests on 61 crystals, our DFT code and VASP agreed within 0.05 eV on a centre and 1 point on a share nine times in ten, but another choice of orbitals often changes a share by 10 to 60% of itself, and typically moves a centre by 0.1 eV, or by 0.3 for an early metal's d and 0.7 for a metal's p."}, "notes": ["Our DFT code projects the states on free atoms' orbitals, made orthogonal by Löwdin's method, and our own script averages over energy, so counts and shares are approximate.", "A shell's centre is the mean energy of the middle 80% of its filled states, over all its element's atoms, and its marks are the means around their 10% and 90% points. Its count includes its share of the bonds, so a formally empty shell has one too.", "Energies are from the Fermi level, and states are counted down to −12 eV, or −17 for Si 3p. A shell may have gaps between its marks, so its centre is a mean and needn't be a level. Weight in a distant band can pull a mark far out, and the centre too.", "Densities of states are of both spins, and are converged to about 5%, except beside narrow peaks and in dips. Those at the Fermi level are averaged over about 0.1 eV, so beside a steep edge they take in its tail.", "The rest of the states lies in shells that aren't named, such as most elements' outer s, or in no orbital, as between the atoms. Most metals' empty p shells aren't projected on, so their neighbours' counts and shares take in part of that weight."], "caution": "The crystal's structure or ground state is in some doubt; see the notes after the results.", "values": {"filled_shells": {"Ni 3d": {"electrons_per_atom": 8.9, "centre_eV": -2.15, "lower_mark_eV": -4.3, "upper_mark_eV": -0.7}, "Rh 4d": {"electrons_per_atom": 8.4, "centre_eV": -2.88, "lower_mark_eV": -5.6, "upper_mark_eV": -0.6}, "Si 3p": {"electrons_per_atom": 2.8, "centre_eV": -4.67, "lower_mark_eV": -6.9, "upper_mark_eV": -1.9}}, "states_at_the_fermi_level_per_eV_per_atom": 0.63, "mean_states_per_eV_per_atom_in_ranges_from_the_fermi_level": {"−1.5 to 0 eV": 1.21, "−0.3 to 0 eV": 0.69, "0 to 0.3 eV": 0.39, "0 to 1.5 eV": 0.24}, "shares_at_the_fermi_level_percent": {"Rh 4d": 42, "Ni 3d": 36, "Si 3p": 15, "the rest": 7}, "states_at_the_fermi_level_per_eV_per_atom_of_its_element": {"Ni 3d": 0.69, "Rh 4d": 0.8, "Si 3p": 0.28}}, "structure": {"cell": {"a": 5.638, "b": 3.638, "c": 6.97}, "sites": [["Ni", "4c", 0.1425, 0.25, 0.0569], ["Rh", "4c", 0.0371, 0.25, 0.6765], ["Si", "4c", 0.2508, 0.25, 0.3721]], "relaxed_in": "r²SCAN", "starting_structure": "a guess, made by putting other elements into another crystal's structure, and relaxing or resizing it with learned potentials"}, "ground_state": {"method": "r²SCAN", "program": "our DFT code", "energy_above_hull_meV_per_atom": 0, "magnetic_order": "none"}, "notes_on_the_results": {"notes": ["Within 1.5 eV of the Fermi level the density of states, per eV and atom and averaged over about 0.1 eV, is highest (2.11) at −1.45 eV. It stays above half of that from −2.18 to −1.12 eV, which reaches beyond those 1.5 eV. Within 1.5 eV of the Fermi level it is lowest (0.15) at +1.05 eV.", "The remaining notes are on the crystal's structure and ground state.", "Learned potentials relaxed some other structures of this formula and put them higher, and DFT didn't calculate them, so one may still be lower."]}, "run_times": {"this_property": ["Our DFT code, r²SCAN single point with density of states (12 atoms, 350 k-points, 2,160-point k-mesh for the density of states): 29 s on 16 vCPUs (AMD EPYC)."]}}